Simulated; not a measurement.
{"series": "Single impacts of Ar at 25 eV on hydroxylated monoclinic HfO₂(-111), with 2.3 terminal OH, 2.3 bridging OH and 2.3 H₂O per nm², along the normal", "what_changes": "the aim", "about": "These values are gathered from the members' own records, and the series may have further members that aren't given here. A pair of members is compared in the methods that have both. The methods disagree on it if two put it in opposite orders, each by more than any stated margin, and it's otherwise too close to tell if one is within that margin. Signs are counted likewise. A percentage is null where the mean size is within the margin. Agreement between methods doesn't show that they're right.", "quantities": [{"quantity": "the share of its energy that the projectile takes away, in %", "methods_and_checks": ["Each value is from one trajectory of a neutral atom into a slab at rest, by Born–Oppenheimer dynamics in VASP in the functional that is named. It hasn't been checked against measurements. The periodic cells are small, which can change what leaves and the damage. Such cells were tested against much larger ones with Ar, on a learned potential. Where either cell lost an atom off its top, both lost as many in about 70%. The counts of broken bonds differed by 28% of their mean. Bonds are judged by distance."], "members": [{"member": "a point 0.1 Å from the highest Hf atom", "note": "In r²SCAN: The Ar is reflected, and keeps 10.85 eV (43.4% of its energy). Nothing else leaves within 541 fs. No bond is left broken or new. Its own record lists a doubt.", "r²SCAN": 43.4}, {"member": "point 1 of an evenly scattered sequence", "note": "In r²SCAN: The Ar is reflected, and keeps 7.17 eV (28.7% of its energy). Nothing else leaves within 477 fs. No bond is left broken or new. Its own record lists a doubt.", "r²SCAN": 28.7}]}, {"quantity": "the projectile's greatest depth beneath the host's highest atom, in Å", "methods_and_checks": ["Each value is from one trajectory of a neutral atom into a slab at rest, by Born–Oppenheimer dynamics in VASP in the functional that is named. It hasn't been checked against measurements."], "members": [{"member": "a point 0.1 Å from the highest Hf atom", "note": "Its own record lists a doubt.", "r²SCAN": 0.59}, {"member": "point 1 of an evenly scattered sequence", "note": "Its own record lists a doubt.", "r²SCAN": 1.48}]}, {"quantity": "the greatest kinetic energy of any of the slab's atoms, in eV", "methods_and_checks": ["Each value is from one trajectory of a neutral atom into a slab at rest, by Born–Oppenheimer dynamics in VASP in the functional that is named. It hasn't been checked against measurements."], "members": [{"member": "a point 0.1 Å from the highest Hf atom", "note": "Its own record lists a doubt.", "r²SCAN": 10.88}, {"member": "point 1 of an evenly scattered sequence", "note": "Its own record lists a doubt.", "r²SCAN": 6.09}]}, {"quantity": "the potential energy at the step with the greatest force on the projectile, in eV", "methods_and_checks": ["Single points in VASP on structures from one r²SCAN trajectory for each member, counted from the slab at rest and the projectile far away. All the methods share those structures, and what an impact leaves is partly chance, so their agreement doesn't make a jump between members a trend. No such energy has been checked against a measurement."], "members": [{"member": "a point 0.1 Å from the highest Hf atom", "note": "Its own record lists a doubt.", "r²SCAN": 20.11, "r²SCAN+rVV10": 19.91, "PBEsol": 19.36, "RPBE": 20.98}, {"member": "point 1 of an evenly scattered sequence", "note": "Its own record lists a doubt.", "r²SCAN": 16.5, "r²SCAN+rVV10": 16.2, "PBEsol": 15.39, "RPBE": 17.46}], "agreement": {"margin": 0.2, "all methods": {"on_each_member's_sign": {"agree": 2, "disagree": 0}, "on_each_pair's_order": {"agree": 1, "disagree": 0}}, "r²SCAN+rVV10 against r²SCAN": {"on_each_member's_sign": {"agree": 2, "disagree": 0}, "on_each_pair's_order": {"agree": 1, "disagree": 0}, "mean_difference": -0.25, "mean_absolute_difference_as_percent_of_the_mean_size": 1.4, "mean_absolute_difference_in_changes_between_members_as_percent_of_their_mean_size": 2.8}, "PBEsol against r²SCAN": {"on_each_member's_sign": {"agree": 2, "disagree": 0}, "on_each_pair's_order": {"agree": 1, "disagree": 0}, "mean_difference": -0.93, "mean_absolute_difference_as_percent_of_the_mean_size": 5.1, "mean_absolute_difference_in_changes_between_members_as_percent_of_their_mean_size": 10.0}, "RPBE against r²SCAN": {"on_each_member's_sign": {"agree": 2, "disagree": 0}, "on_each_pair's_order": {"agree": 1, "disagree": 0}, "mean_difference": 0.915, "mean_absolute_difference_as_percent_of_the_mean_size": 5.0, "mean_absolute_difference_in_changes_between_members_as_percent_of_their_mean_size": 2.5}}}]}